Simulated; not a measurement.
{"series": "Adsorption of ZrCl4 on fluorinated crystalline oxides, beyond DFT", "what_changes": "the oxide", "about": "These values are gathered from the members' own records, and the series may have further members that aren't given here. A pair of members is compared in the methods that have both. The methods disagree on it if two put it in opposite orders, each by more than any stated margin, and it's otherwise too close to tell if one is within that margin. Signs are counted likewise. A percentage is null where the mean size is within the margin. Agreement between methods doesn't show that they're right.", "quantities": [{"quantity": "adsorption energy, in eV", "methods_and_checks": ["Plane-wave PAW DFT, with one adsorbate in a periodic slab's cell. A learned potential proposed the poses, r²SCAN+rVV10 relaxed the best, and the other functionals took its lowest structure, which they relaxed again on metals and left as it was elsewhere, so another form may be lower in them. Each value is for the lowest structure found in which the adsorbate stays whole, counted from the clean slab and the free adsorbate, and is negative for binding. A member that reacted in every start, or in effect in its lowest structure, is missing. Reactions weren't searched for and no barrier was calculated, so a member with no remark on a lower product may be only metastable too. Members can also differ in their cell, as each one's coverage shows, and unlike surfaces in their slab's thickness and in how fully they're ended. The methods beyond DFT are single points on r²SCAN+rVV10's structures. The RPA takes the whole slab and PBEsol's orbitals, and rSE adds renormalised single excitations. A CCSD(T)-corrected value is RPA+rSE's on the slab, or failing that r²SCAN+rVV10's, plus CCSD(T)'s difference from it on a capped cluster."], "members": [{"member": "fluorinated α-Al₂O₃(0001), with 15.3 bridging F per nm²", "note": "0.7 per nm²; no bond to the surface; in r²SCAN+rVV10 its class is unchecked against measurements; in RPA+rSE its class is unchecked against measurements", "RPA+rSE": -0.31, "RPA": -0.25, "r²SCAN+rVV10": -0.36, "rev-vdW-DF2": -0.3, "RPBE-D3": -0.39, "HSE06-D3": -0.55, "ωB97M-V": -0.39}, {"member": "fluorinated monoclinic HfO₂(-111), with 18.3 F per nm²", "note": "0.8 per nm²; Cl bonded to the surface's Hf at 2.49 Å, with 1 Zr–Cl bond much stretched, with 1 Hf–F bond of the slab opened; counted from a metastable form of the clean slab; in r²SCAN+rVV10 its class is unchecked against measurements; its own record has a doubt; in RPA+rSE its class is unchecked against measurements", "RPA+rSE": -1.15, "RPA": -0.91, "r²SCAN+rVV10": -1.06, "rev-vdW-DF2": -0.66, "RPBE-D3": -0.3, "HSE06-D3": -1.15, "ωB97M-V": -1.17}], "agreement": {"margin": 0.05, "all methods": {"on_each_member's_sign": {"agree": 2, "disagree": 0}, "on_each_pair's_order": {"agree": 0, "disagree": 1}}, "RPA against RPA+rSE": {"on_each_member's_sign": {"agree": 2, "disagree": 0}, "on_each_pair's_order": {"agree": 1, "disagree": 0}, "mean_difference": 0.15, "mean_absolute_difference_as_percent_of_the_mean_size": 20.5, "mean_absolute_difference_in_changes_between_members_as_percent_of_their_mean_size": 21.4}, "r²SCAN+rVV10 against RPA+rSE": {"on_each_member's_sign": {"agree": 2, "disagree": 0}, "on_each_pair's_order": {"agree": 1, "disagree": 0}, "mean_difference": 0.02, "mean_absolute_difference_as_percent_of_the_mean_size": 9.6, "mean_absolute_difference_in_changes_between_members_as_percent_of_their_mean_size": 16.7}, "rev-vdW-DF2 against RPA+rSE": {"on_each_member's_sign": {"agree": 2, "disagree": 0}, "on_each_pair's_order": {"agree": 1, "disagree": 0}, "mean_difference": 0.25, "mean_absolute_difference_as_percent_of_the_mean_size": 34.2, "mean_absolute_difference_in_changes_between_members_as_percent_of_their_mean_size": 57.1}, "RPBE-D3 against RPA+rSE": {"on_each_member's_sign": {"agree": 2, "disagree": 0}, "on_each_pair's_order": {"agree": 0, "disagree": 1}, "mean_difference": 0.385, "mean_absolute_difference_as_percent_of_the_mean_size": 63.7, "mean_absolute_difference_in_changes_between_members_as_percent_of_their_mean_size": 110.7}, "HSE06-D3 against RPA+rSE": {"on_each_member's_sign": {"agree": 2, "disagree": 0}, "on_each_pair's_order": {"agree": 1, "disagree": 0}, "mean_difference": -0.12, "mean_absolute_difference_as_percent_of_the_mean_size": 16.4, "mean_absolute_difference_in_changes_between_members_as_percent_of_their_mean_size": 28.6}, "ωB97M-V against RPA+rSE": {"on_each_member's_sign": {"agree": 2, "disagree": 0}, "on_each_pair's_order": {"agree": 1, "disagree": 0}, "mean_difference": -0.05, "mean_absolute_difference_as_percent_of_the_mean_size": 6.8, "mean_absolute_difference_in_changes_between_members_as_percent_of_their_mean_size": 7.1}}}]}